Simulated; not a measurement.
{"formula": "NiIrSn2", "space_group": "Pnnm", "property": "plasma frequency and Fermi velocity", "method": {"name": "r²SCAN", "program": "The DFT code and BoltzTraP2 26.3.1", "known_error": "In our tests on 28 metals, its plasma frequencies missed the measured ones by 13% in the median and were mostly too high, most of all in the magnets Fe and FeSn, at 1.7 and 2.6 times the measured."}, "notes": ["BoltzTraP2 interpolated the bands from 616 irreducible k-points. The sums over the Fermi surface are at 300 K, without spin–orbit coupling. The plasma frequency is Drude's, unscreened. All electrons are taken to have one mean free path λ, which isn't calculated. Correlations that make electrons heavier are left out."], "structure": {"cell": {"a": 5.288, "b": 7.005, "c": 3.978}, "sites": [["Ni", "2a", 0, 0, 0], ["Ir", "2d", 0, 0.5, 0.5], ["Sn", "4g", 0.2551, 0.3316, 0]], "relaxed_in": "r²SCAN", "starting_structure": "a guess, made by putting other elements into another crystal's structure, and relaxing or resizing it with learned potentials"}, "values": {"plasma_frequency_eV": 5.4, "rms_fermi_velocity_1e5_m_per_s": 6.97, "resistivity_times_mean_free_path_1e-16_ohm_m2": 12.3, "lowest_plasma_frequency_eV": 4.1, "highest_plasma_frequency_eV": 6.01, "resistivity_times_mean_free_path_along_best_axis_1e-16_ohm_m2": 10.2, "resistivity_times_mean_free_path_along_worst_axis_1e-16_ohm_m2": 19.7}, "ground_state": {"method": "r²SCAN", "program": "dft", "energy_above_hull_meV_per_atom": 0, "magnetic_order": "none"}, "notes_on_the_results": {"notes": ["The plasma frequency is 6.01 eV along b, 5.86 along c and 4.10 along a, with a root mean square of 5.40. On their own k-mesh, these sums have 0.42 states per eV and atom at the Fermi level.", "The resistivity times λ is 10.2 × 10⁻¹⁶ Ω m² along c, 10.4 along b and 19.7 along a, with a harmonic mean of 12.3."]}, "run_times": {"this_property": ["r²SCAN single point with band energies (8 atoms, 280 k-points, bands at 100 k-points): 21 s on 4 vCPUs (AMD EPYC).", "r²SCAN single point with band energies, 4 runs (8 atoms, 280 k-points): from 9 s (bands at 240 k-points) to 16 s (bands at 616 k-points) on 16 vCPUs (AMD EPYC), summing to 52 s.", "BoltzTraP2, band interpolation and Boltzmann transport, 3 runs (8 atoms, 6 bands): from 6 s (100 irreducible k-points) to 10 s (616 irreducible k-points) on 4 vCPUs (AMD EPYC), summing to 26 s.", "Together these used 17 vCPU-minutes."]}}